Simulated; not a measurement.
{"material": "F-43m TiNiSn(100) on C2/m Ga₂O₃(100)", "family": "junctions of semiconductors and insulators", "design": {"substrate": "Ga2O3", "film": "TiNiSn", "fit": 1}, "method": "One abrupt interface between two stoichiometric slabs in vacuum, at 0 K, with the film strained to the substrate. Indices are on the axes of each space group's standard setting. Each crystal was relaxed beforehand in r²SCAN+rVV10 in VASP. The learned potential PET-MAD ranked its faces and endings, and with D3 chose the arrangement, and but for magnetic metals and some other magnets set the film's thinning and inner displacements and each slab's far face, which DFT holds as they are. r²SCAN+rVV10 in our DFT code (PAW, 480 eV, dipole correction) relaxed up to 6 Å on each side of the interface, and the same atoms of each slab alone, for up to three pairs of endings. The values are those of the pair with the highest work of separation less the cost of its two cuts, which is the potential's less what the bare slabs gain in DFT. Band edges are those of the unstrained bulk crystals in HSE06, plus any spin–orbit shift from r²SCAN in VASP, lined up by the atoms' potentials in each slab's middle, and followed to the interface along any field there.", "check_against_measurements": {"summary": "The valence offsets were compared with published measurements on 103 pairs, whatever face was measured, and the conduction offsets on 40, many of them derived from measured gaps. They were 0.91 and 0.93 eV off (root mean square). Half of the valence offsets were within 0.38 eV, but 19 missed by over 1 eV, and the worst by 3.9 eV. Sorted afterwards, those with a face that is said to be made neutral by a partly filled plane, or with a warning of a field, did no better than predicting no change, and those with a gap of over 6 eV were about 1.2 eV off. The work and the dipole are unchecked. About a fifth of the library was added after this comparison: most of its magnets, ordered alloys and semimetals, every crystal of over 24 atoms, and those with Pr, Nd or a noble gas.", "properties": {"valence offset": {"bar": "missed, with a mean error in a change of 0.92 eV, against a bar of 0.35 and 1.76 for predicting no change", "least_change_taken_as_resolved": "0.95 eV"}, "conduction offset": {"bar": "missed, with a mean error in a change of 0.70 eV, against a bar of 0.35 and 1.42 for predicting no change", "least_change_taken_as_resolved": "0.95 eV"}}}, "known_limit": "Our DFT code often warns that a k-mesh, which is shifted off Γ, lacks the crystal's symmetry. For 107 bulk crystals with that warning, the HSE06 gaps were within 0.1 eV of VASP's. Its effect on the slabs is untested.", "warnings": ["Nothing tests how far the two crystals would react in time, or whether this interface could be grown. Other faces, endings or oxygen contents can give very different values."], "caution": "Some of these results are doubtful; see the notes after them.", "substrate": {"formula": "Ga2O3", "space_group": "C2/m", "lattice_lengths_A": [12.235, 3.04, 5.807], "face": "(100)", "cells_in_the_ending": 1, "outer_planes_before_relaxing": "GaO₂, Ga at 1.0 Å, O₂ at 2.1 Å", "on_the_relaxed_bare_face": "each element's outermost atom lies at a depth of 0.0 Å for O and 0.3 Å for Ga", "hse06_gap_eV": 4.17, "r2scan_rvv10_gap_without_spin_orbit_coupling_eV": 2.97, "spin_orbit_coupling_included": true, "bare_ionisation_energy_eV": 8.14, "bare_electron_affinity_eV": 3.97}, "film": {"formula": "TiNiSn", "space_group": "F-43m", "lattice_lengths_A": [5.893, 5.893, 5.893], "face": "(100)", "cells_in_the_ending": 2, "outer_planes_before_relaxing": "Ni, Ti₂Sn₂ at 1.5 Å, Ni₂ at 2.9 Å", "on_the_relaxed_bare_face": "each element's outermost atom lies at a depth of 0.0 Å for Ni, 1.1 Å for Sn and 1.3 Å for Ti", "note": "The lattice lengths are the unstrained crystal's, and the bare levels the strained film's.", "hse06_gap_eV": 0.6, "r2scan_rvv10_gap_without_spin_orbit_coupling_eV": 0.54, "spin_orbit_coupling_included": true, "bare_ionisation_energy_eV": 4.66, "bare_electron_affinity_eV": 4.07}, "fit": "2 cells of TiNiSn(100) on 2 of Ga₂O₃(100), with [001] along [001], in 35.3 Å² and 128 atoms; the film is strained by +3.2% and −1.5% in the plane and −0.4% along its normal", "values": {"valence_offset_eV": 3.54, "conduction_offset_eV": -0.03, "work_of_separation_J_per_m2": 0.88, "shortest_distance_across_A": 2.3, "interface_dipole_eV": 0.07, "alignment": "between types I and II, as the two conduction edges are nearly level"}, "standard_errors": {}, "definitions": {"valence_offset_eV": "The film's valence edge less the substrate's.", "conduction_offset_eV": "The film's conduction edge less the substrate's.", "work_of_separation_J_per_m2": "The energy to part the interface into two relaxed slabs, with the film still strained.", "shortest_distance_across_A": "The shortest distance between an atom of the substrate and one of the film.", "interface_dipole_eV": "How far joining raises the film's levels against the substrate's, from where a common vacuum level puts them."}, "search": ["the learned potential PET-MAD, with D3's dispersion, relaxed 32 placings, and has a work of separation of 1.00 J/m² for this one", "Ga₂O₃ ends, before relaxing and in one cell of its face, in GaO₂, Ga at 1.0 Å, O₂ at 2.1 Å", "TiNiSn(100) is made neutral by a partly filled outer plane, and ends, before relaxing and in 2 cells of its face, in Ni, Ti₂Sn₂ at 1.5 Å, Ni₂ at 2.9 Å"], "other_endings": [], "bonding": "shortest distance across 2.30 Å (Ti–O, the film's atom first); contacts within 1.17 times their covalent radii and 0.7 Å of both atoms' shortest: Ti–O 5.7 per nm² at 2.30–2.32 Å, Ni–Ga 5.7 per nm² at 2.80 Å", "structure": {"cell_A": [[0.0, 5.807, 0.0], [-6.079, 0.0, 0.0], [0.0, 0.0, 60.48]], "symbols": "O O Ga Ga O O Ga Ga O O O O Ga Ga O O Ga Ga O O O O Ga Ga O O Ga Ga O O O O Ga Ga O O Ga Ga O O O O Ga Ga O O Ga Ga O O O O Ga Ga O O Ga Ga O O O O Ga Ga O O Ga Ga O O O O Ga Ga O O Ga Ga O O Ni Ti Sn Ti Sn Ni Ni Ti Sn Ti Sn Ni Ni Ti Sn Ti Sn Ni Ni Ti Sn Ti Sn Ni Ni Ti Sn Ti Sn Ni Ni Ti Sn Ti Sn Ni Ni Ti Sn Ti Sn Ni Ni Ti Sn Ti Sn Ni", "substrate_atoms": 80, "positions_from_the_learned_potential_A": [[-1.52, 1.22, 7.15], [-1.52, 4.52, 7.17], [-3.04, 5.78, 7.42], [-1.52, 2.87, 8.02], [-3.04, 2.85, 9.09], [-3.04, 5.8, 9.31], [-1.52, 5.77, 10.33], [-0.0, 2.96, 11.04], [-1.52, 4.15, 11.17], [-1.52, 1.57, 11.24], [-3.04, 2.75, 13.06], [-0.0, 0.14, 13.15], [-1.52, 1.35, 13.23], [-3.04, 4.34, 14.03], [-1.52, 4.3, 15.07], [-1.52, 1.48, 15.16], [-3.04, 1.44, 16.2], [-1.52, 4.43, 17.0], [-3.04, 5.64, 17.08], [-3.04, 3.03, 17.17], [-1.52, 4.21, 19.0], [-1.52, 1.6, 19.09], [-3.04, 2.81, 19.17], [-1.52, 5.8, 19.98], [-3.04, 5.76, 21.01], [-3.04, 2.94, 21.1], [-1.52, 2.9, 22.14], [-0.0, 0.08, 22.94], [-1.52, 1.29, 23.02], [-1.52, 4.49, 23.11], [-3.03, 5.66, 24.97], [-0.01, 3.07, 25.06], [-1.52, 4.28, 25.08], [-3.01, 1.46, 25.89], [-1.52, 1.42, 27.0], [-1.53, 4.38, 27.08], [-3.05, 4.34, 28.08], [-1.52, 1.45, 28.96], [-3.06, 2.65, 28.84], [-3.1, 0.07, 29.24], [-4.56, 1.22, 7.15], [-4.56, 4.52, 7.17], [-0.0, 5.78, 7.42], [-4.56, 2.87, 8.02], [-0.0, 2.85, 9.09], [-0.0, 5.8, 9.31], [-4.56, 5.77, 10.33], [-3.04, 2.96, 11.04], [-4.56, 4.15, 11.17], [-4.56, 1.57, 11.24], [-6.08, 2.75, 13.06], [-3.04, 0.14, 13.15], [-4.56, 1.35, 13.23], [-6.08, 4.34, 14.03], [-4.56, 4.3, 15.07], [-4.56, 1.48, 15.16], [-6.08, 1.44, 16.2], [-4.56, 4.43, 17.0], [-6.08, 5.64, 17.08], [-6.08, 3.03, 17.17], [-4.56, 4.21, 19.0], [-4.56, 1.6, 19.09], [-6.08, 2.81, 19.17], [-4.56, 5.8, 19.98], [-6.08, 5.76, 21.01], [-6.08, 2.94, 21.1], [-4.56, 2.9, 22.14], [-3.04, 0.08, 22.94], [-4.56, 1.29, 23.02], [-4.56, 4.49, 23.11], [-0.01, 5.65, 24.96], [-3.03, 3.07, 25.05], [-4.56, 4.26, 25.08], [-0.03, 1.44, 25.89], [-4.56, 1.42, 26.89], [-4.56, 4.38, 27.04], [-6.07, 4.38, 28.06], [-4.56, 1.46, 28.75], [-6.03, 2.84, 29.22], [-6.05, 0.25, 28.87], [-1.54, 1.47, 53.33], [-2.97, 2.84, 52.02], [-3.18, 5.7, 52.27], [-0.11, 0.11, 52.02], [-5.98, 3.05, 52.27], [-4.58, 1.47, 50.69], [-1.54, 4.38, 50.67], [-0.02, 2.92, 49.24], [-0.02, 0.02, 49.18], [-3.06, 0.02, 49.24], [-3.06, 2.92, 49.18], [-1.54, 1.47, 47.75], [-4.58, 4.38, 47.75], [-3.06, 2.93, 46.28], [-3.06, 0.02, 46.28], [-0.02, 0.02, 46.28], [-0.02, 2.93, 46.28], [-4.58, 1.47, 44.81], [-1.54, 4.38, 44.81], [-0.02, 2.93, 43.34], [-0.02, 0.02, 43.34], [-3.06, 0.02, 43.34], [-3.06, 2.93, 43.34], [-1.54, 1.47, 41.88], [-4.58, 4.38, 41.88], [-3.06, 2.93, 40.41], [-3.06, 0.02, 40.41], [-0.02, 0.02, 40.41], [-0.02, 2.93, 40.41], [-4.58, 1.47, 38.94], [-1.54, 4.38, 38.94], [-0.02, 2.93, 37.47], [-0.02, 0.02, 37.47], [-3.06, 0.02, 37.47], [-3.06, 2.93, 37.47], [-1.54, 1.47, 36.0], [-4.58, 4.38, 36.0], [-3.06, 2.92, 34.58], [-3.06, 0.02, 34.52], [-0.02, 0.03, 34.59], [-0.02, 2.93, 34.52], [-4.57, 1.48, 33.08], [-1.53, 4.38, 33.07], [-0.03, 2.94, 31.53], [-0.07, 0.09, 31.7], [-3.03, 0.03, 31.54], [-3.0, 2.88, 31.68], [-4.57, 4.4, 30.45]], "relaxed_positions_A": [[-1.52, 1.22, 7.15], [-1.52, 4.52, 7.17], [-3.04, 5.78, 7.42], [-1.52, 2.87, 8.02], [-3.04, 2.85, 9.09], [-3.04, 5.8, 9.31], [-1.52, 5.77, 10.33], [-0.0, 2.96, 11.04], [-1.52, 4.15, 11.17], [-1.52, 1.57, 11.24], [-3.04, 2.75, 13.06], [0.0, 0.14, 13.15], [-1.52, 1.35, 13.23], [-3.04, 4.34, 14.03], [-1.52, 4.3, 15.07], [-1.52, 1.48, 15.16], [-3.04, 1.44, 16.2], [-1.52, 4.43, 17.0], [-3.04, 5.64, 17.08], [-3.04, 3.03, 17.17], [-1.52, 4.21, 19.0], [-1.52, 1.6, 19.09], [-3.04, 2.81, 19.17], [-1.52, 5.8, 19.98], [-3.04, 5.76, 21.01], [-3.04, 2.94, 21.1], [-1.52, 2.9, 22.14], [0.0, 0.08, 22.94], [-1.52, 1.29, 23.02], [-1.52, 4.49, 23.11], [-3.03, 5.67, 24.94], [-0.01, 3.06, 25.03], [-1.52, 4.28, 25.11], [-3.02, 1.47, 25.88], [-1.52, 1.43, 26.95], [-1.52, 4.38, 27.08], [-3.05, 4.34, 28.1], [-1.52, 1.46, 28.91], [-3.04, 2.63, 28.81], [-3.1, 0.08, 29.24], [-4.56, 1.22, 7.15], [-4.56, 4.52, 7.17], [-0.0, 5.78, 7.42], [-4.56, 2.87, 8.02], [-0.0, 2.85, 9.09], [-0.0, 5.8, 9.31], [-4.56, 5.77, 10.33], [-3.04, 2.96, 11.04], [-4.56, 4.15, 11.17], [-4.56, 1.57, 11.24], [-6.08, 2.75, 13.06], [-3.04, 0.14, 13.15], [-4.56, 1.35, 13.23], [-6.08, 4.34, 14.03], [-4.56, 4.3, 15.07], [-4.56, 1.48, 15.16], [-6.08, 1.44, 16.2], [-4.56, 4.43, 17.0], [-6.08, 5.64, 17.08], [-6.08, 3.03, 17.17], [-4.56, 4.21, 19.0], [-4.56, 1.6, 19.09], [-6.08, 2.81, 19.17], [-4.56, 5.8, 19.98], [-6.08, 5.76, 21.01], [-6.08, 2.94, 21.1], [-4.56, 2.9, 22.14], [-3.04, 0.08, 22.94], [-4.56, 1.29, 23.02], [-4.56, 4.49, 23.11], [-0.01, 5.66, 24.94], [-3.03, 3.08, 25.01], [-4.56, 4.26, 25.1], [-0.02, 1.44, 25.89], [-4.56, 1.43, 26.89], [-4.56, 4.38, 27.04], [-6.07, 4.39, 28.09], [-4.56, 1.46, 28.78], [-6.03, 2.84, 29.23], [-6.08, 0.28, 28.83], [-1.54, 1.47, 53.36], [-2.96, 2.83, 52.05], [-3.18, 5.7, 52.3], [-0.1, 0.11, 52.05], [-5.98, 3.04, 52.3], [-4.57, 1.47, 50.72], [-1.53, 4.37, 50.7], [-0.01, 2.92, 49.27], [-0.01, 0.02, 49.21], [-3.05, 0.02, 49.27], [-3.05, 2.92, 49.21], [-1.53, 1.47, 47.78], [-4.57, 4.37, 47.78], [-3.05, 2.92, 46.31], [-3.05, 0.02, 46.31], [-0.01, 0.02, 46.31], [-0.01, 2.92, 46.31], [-4.57, 1.47, 44.84], [-1.53, 4.37, 44.84], [-0.01, 2.92, 43.37], [-0.01, 0.02, 43.37], [-3.05, 0.02, 43.37], [-3.05, 2.92, 43.37], [-1.53, 1.47, 41.91], [-4.57, 4.37, 41.91], [-3.05, 2.92, 40.44], [-3.05, 0.02, 40.44], [-0.01, 0.02, 40.44], [-0.01, 2.92, 40.44], [-4.57, 1.47, 38.97], [-1.53, 4.37, 38.97], [-0.01, 2.92, 37.5], [-0.01, 0.02, 37.5], [-3.05, 0.02, 37.5], [-3.05, 2.92, 37.5], [-1.53, 1.47, 36.03], [-4.57, 4.37, 36.03], [-3.05, 2.92, 34.6], [-3.05, 0.02, 34.55], [-0.01, 0.02, 34.61], [-0.01, 2.92, 34.55], [-4.57, 1.47, 33.12], [-1.53, 4.37, 33.12], [-0.01, 2.93, 31.54], [-0.08, 0.07, 31.7], [-3.04, 0.01, 31.54], [-2.98, 2.86, 31.69], [-4.57, 4.37, 30.45]], "largest_force_eV_per_A": 0.014}, "notes_on_the_results": {"warnings": ["Alone, the slab of TiNiSn has states deep in its gap, as a face that isn't fully reconstructed does. Its bare levels, the dipole and the work may therefore be far from a real surface's, and so may the line-up where the crystals hardly bond."]}, "run_times": ["structure search with the learned potential PET-MAD and D3 (128 atoms): 325 s on 16 vCPUs (AMD EPYC).", "r²SCAN+rVV10 potentials and edges of a bulk crystal in our DFT code, 2 runs (3 to 10 atoms): 6 to 7 s each on 16 vCPUs (AMD EPYC).", "HSE06 band edges of a bulk crystal in our DFT code, 2 runs (3 to 10 atoms): 9 to 10 s each on 16 vCPUs (AMD EPYC, Intel Xeon).", "r²SCAN+rVV10 relaxation of a slab in our DFT code, 3 runs (48 to 128 atoms): 66 to 444 s each on 16 vCPUs (AMD EPYC).", "r²SCAN+rVV10 single point of a slab in our DFT code, 3 runs (48 to 128 atoms): 30 to 152 s each on 16 vCPUs (AMD EPYC, Intel Xeon)."]}